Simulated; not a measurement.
{"guest": "N", "face": "Al₃Sc(111)", "about": "N on the face and between the atoms under it. That bears on whether it gathers at the face of a growing film of Al3Sc, or is buried in it. The face was cut from the crystal with a = 4.09 Å, with Al and Sc outermost.", "coverage": "9 N atoms in the cell, or 10.3 on each nm²", "method": "Plane-wave PAW DFT in VASP 6.6.1, with its usual datasets at 450 eV. rev-vdW-DF2 made the structures, from the proposals of the learned potential PET-MAD. RPBE, BEEF-vdW and r²SCAN+rVV10 are single points on those, with all lengths scaled to each one's own lattice. The face is an ideal one, in a small cell with no other defect, and energies are electronic unless they say otherwise. The slab is Al54Sc18, 12.0 Å thick with its lowest 24 atoms held, in a cell of 0.87 nm² by 25.3 Å. Its k-mesh is 2×2 shifted for structures and 4×4 shifted for energies, which are extrapolated from a Gaussian smearing of 0.2 eV, and have a dipole correction. The slab's runs have no spin, and each state was tested for a magnet from one start in rev-vdW-DF2. Against rev-vdW-DF2's, lengths are +1.1% in RPBE, +0.1% in BEEF-vdW, -0.3% in r²SCAN+rVV10. A depth is measured from the surface that a ball of radius 4 Å traces as it rolls over the film's nuclei. An atom is on the face where that is negative, shallow down to 2.15 Å, and deep from there to 4.3 Å.", "search": "PET-MAD relaxed 64 layers on the lone atom's sites, and DFT 3 of them.", "outcome": "No layer was found that both stays on the face as separate atoms and leaves the film's atoms on their sites, so no guest was taken under. In rev-vdW-DF2 the starts ended 3 with one of the film's atoms moved by over 1.5 Å. In the lowest, the guests' depths are -0.4, -0.4, -0.4, -0.3, -0.3, -0.3, -0.1, -0.1 and -0.1 Å, and a film atom has moved by 1.6 Å.", "run_times": ["a search with the learned potential PET-MAD, 2 runs (72 to 81 atoms): 64 to 381 s each on 16 vCPUs (AMD EPYC).", "rev-vdW-DF2 single point on a slab in our DFT code (72 atoms): 68 s on 16 vCPUs (Intel Xeon).", "r²SCAN+rVV10 single point on a slab in our DFT code (72 atoms): 93 s on 16 vCPUs (AMD EPYC)."]}